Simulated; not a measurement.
{"series": "Single impacts of an atom at 25 eV on amorphous SiO₂ with 1.4 free OH per nm², along the normal, aimed at a point 0.1 Å from the highest Si atom", "what_changes": "the projectile", "about": "These values are gathered from the members' own records, and the series may have further members that aren't given here. A pair of members is compared in the methods that have both. The methods disagree on it if two put it in opposite orders, each by more than any stated margin, and it's otherwise too close to tell if one is within that margin. Signs are counted likewise. A percentage is null where the mean size is within the margin. Agreement between methods doesn't show that they're right.", "quantities": [{"quantity": "the share of its energy that the projectile takes away, in %", "methods_and_checks": ["Each value is from one trajectory of a neutral atom into a slab at rest, by Born–Oppenheimer dynamics in VASP in the functional that is named. It hasn't been checked against measurements. The periodic cells are small, which can change what leaves and the damage. Such cells were tested against much larger ones with Ar, on a learned potential. Where either cell lost an atom off its top, both lost as many in about 70%. The counts of broken bonds differed by 28% of their mean. Bonds are judged by distance."], "members": [{"member": "H", "note": "In r²SCAN: The H is reflected, and keeps 22.03 eV (88.1% of its energy). Nothing else leaves within 80 fs. No bond is left broken or new. Its own record lists a doubt.", "r²SCAN": 88.1}, {"member": "O", "note": "In r²SCAN: The O is reflected as O₂H, with 1 O and 1 H from the slab. Nothing else leaves within 264 fs. Once relaxed, atoms of the slab that have moved by over 1 Å: 1 Si (it began 1.0 Å beneath the host's top). The furthest move is 1.15 Å. Bonds between its remaining atoms that are broken: none. New ones: none. Its own record lists a doubt."}, {"member": "Ne", "note": "In r²SCAN: The Ne is reflected, and keeps 7.78 eV (31.1% of its energy). Nothing else leaves within 276 fs. No bond is left broken or new. Its own record lists a doubt.", "r²SCAN": 31.1}, {"member": "Cl", "note": "In r²SCAN: The Cl is reflected, but lacks 0.65 eV along the normal to get away, and so would fall back and probably bond, which wasn't followed. Nothing else leaves within 253 fs. Once relaxed, atoms of the slab that have moved by over 1 Å: 1 O and 2 H (the deepest began 0.5 Å beneath the host's top). The furthest move is 5.62 Å. Bonds between its remaining atoms that are broken: 1 Si–O. New ones: 1 Si–O (1.69 Å). Its own record lists a doubt.", "r²SCAN": 0.0}, {"member": "Ar", "note": "In r²SCAN: The Ar is reflected, and keeps 3.37 eV (13.5% of its energy). Nothing else leaves within 513 fs. No bond is left broken or new. Its own record lists a doubt.", "r²SCAN": 13.5}, {"member": "Kr", "note": "In r²SCAN: The Kr is reflected, and keeps 0.51 eV (2.1% of its energy). Nothing else leaves within 405 fs. Once relaxed, atoms of the slab that have moved by over 1 Å: 2 Si, 5 O and 2 H (the deepest began 4.1 Å beneath the host's top), of which 1 took a like atom's place. The furthest move is 3.00 Å. Bonds between its remaining atoms that are broken: 3 Si–O. New ones: 4 Si–O (1.63 to 2.09 Å). Its own record lists a doubt.", "r²SCAN": 2.1}, {"member": "Xe", "note": "In r²SCAN: The Xe is reflected, and keeps 0.97 eV (3.9% of its energy). Nothing else leaves within 650 fs. Once relaxed, atoms of the slab that have moved by over 1 Å: 2 O and 1 H (the deepest began 2.4 Å beneath the host's top), of which 2 took a like atom's place. The furthest move is 2.56 Å. Bonds between its remaining atoms that are broken: 2 Si–O. New ones: 2 Si–O (1.64 to 1.67 Å). That is only a rearrangement, within 0.2 eV of the untouched slab's energy. Its own record lists a doubt.", "r²SCAN": 3.9}]}, {"quantity": "the projectile's greatest depth beneath the host's highest atom, in Å", "methods_and_checks": ["Each value is from one trajectory of a neutral atom into a slab at rest, by Born–Oppenheimer dynamics in VASP in the functional that is named. It hasn't been checked against measurements."], "members": [{"member": "H", "note": "Its own record lists a doubt.", "r²SCAN": 0.28}, {"member": "O", "note": "Its own record lists a doubt.", "r²SCAN": -0.05, "PBEsol": -0.13, "RPBE": -0.17}, {"member": "Ne", "note": "Its own record lists a doubt.", "r²SCAN": -0.08}, {"member": "Cl", "note": "Its own record lists a doubt.", "r²SCAN": -0.33}, {"member": "Ar", "note": "Its own record lists a doubt.", "r²SCAN": -0.35}, {"member": "Kr", "note": "Its own record lists a doubt.", "r²SCAN": -0.25}, {"member": "Xe", "note": "Its own record lists a doubt.", "r²SCAN": 0.27}]}, {"quantity": "the greatest kinetic energy of any of the slab's atoms, in eV", "methods_and_checks": ["Each value is from one trajectory of a neutral atom into a slab at rest, by Born–Oppenheimer dynamics in VASP in the functional that is named. It hasn't been checked against measurements."], "members": [{"member": "H", "note": "Its own record lists a doubt.", "r²SCAN": 2.64}, {"member": "O", "note": "Its own record lists a doubt.", "r²SCAN": 13.78, "PBEsol": 14.3, "RPBE": 13.65}, {"member": "Ne", "note": "Its own record lists a doubt.", "r²SCAN": 4.71}, {"member": "Cl", "note": "Its own record lists a doubt.", "r²SCAN": 6.76}, {"member": "Ar", "note": "Its own record lists a doubt.", "r²SCAN": 5.43}, {"member": "Kr", "note": "Its own record lists a doubt.", "r²SCAN": 4.39}, {"member": "Xe", "note": "Its own record lists a doubt.", "r²SCAN": 3.97}]}, {"quantity": "the potential energy at the step with the greatest force on the projectile, in eV", "methods_and_checks": ["Single points in VASP on structures from one r²SCAN trajectory for each member, counted from the slab at rest and the projectile far away. All the methods share those structures, and what an impact leaves is partly chance, so their agreement doesn't make a jump between members a trend. No such energy has been checked against a measurement."], "members": [{"member": "H", "note": "Its own record lists a doubt.", "r²SCAN": 23.69, "r²SCAN+rVV10": 23.67, "PBEsol": 23.47, "RPBE": 23.86}, {"member": "O", "note": "Its own record lists a doubt.", "r²SCAN": 16.77, "r²SCAN+rVV10": 16.7, "PBEsol": 15.86, "RPBE": 17.34}, {"member": "Ne", "note": "Its own record lists a doubt.", "r²SCAN": 13.09, "r²SCAN+rVV10": 13.01, "PBEsol": 12.94, "RPBE": 13.94}, {"member": "Cl", "note": "Its own record lists a doubt.", "r²SCAN": 13.21, "r²SCAN+rVV10": 13.1, "PBEsol": 12.45, "RPBE": 13.71}, {"member": "Ar", "note": "Its own record lists a doubt.", "r²SCAN": 11.99, "r²SCAN+rVV10": 11.87, "PBEsol": 11.43, "RPBE": 12.54}, {"member": "Kr", "note": "Its own record lists a doubt.", "r²SCAN": 10.78, "r²SCAN+rVV10": 10.63, "PBEsol": 10.22, "RPBE": 11.34}, {"member": "Xe", "note": "Its own record lists a doubt.", "r²SCAN": 10.09, "r²SCAN+rVV10": 9.89, "PBEsol": 9.44, "RPBE": 10.61}], "agreement": {"margin": 0.2, "all methods": {"on_each_member's_sign": {"agree": 7, "disagree": 0}, "on_each_pair's_order": {"agree": 20, "disagree": 0, "too_close_to_tell": 1}}, "r²SCAN+rVV10 against r²SCAN": {"on_each_member's_sign": {"agree": 7, "disagree": 0}, "on_each_pair's_order": {"agree": 20, "disagree": 0, "too_close_to_tell": 1}, "mean_difference": -0.107, "mean_absolute_difference_as_percent_of_the_mean_size": 0.8, "mean_absolute_difference_in_changes_between_members_as_percent_of_their_mean_size": 1.4}, "PBEsol against r²SCAN": {"on_each_member's_sign": {"agree": 7, "disagree": 0}, "on_each_pair's_order": {"agree": 20, "disagree": 0, "too_close_to_tell": 1}, "mean_difference": -0.544, "mean_absolute_difference_as_percent_of_the_mean_size": 3.8, "mean_absolute_difference_in_changes_between_members_as_percent_of_their_mean_size": 6.4}, "RPBE against r²SCAN": {"on_each_member's_sign": {"agree": 7, "disagree": 0}, "on_each_pair's_order": {"agree": 20, "disagree": 0, "too_close_to_tell": 1}, "mean_difference": 0.531, "mean_absolute_difference_as_percent_of_the_mean_size": 3.7, "mean_absolute_difference_in_changes_between_members_as_percent_of_their_mean_size": 4.1}}}, {"quantity": "the lasting energy of the relaxed slab and of all that left it, in eV", "methods_and_checks": ["Single points in VASP on structures from one r²SCAN trajectory for each member, counted from the slab at rest and the projectile far away. All the methods share those structures, and what an impact leaves is partly chance, so their agreement doesn't make a jump between members a trend. No such energy has been checked against a measurement. The periodic cells are small, which can change what leaves and the damage. Such cells were tested against much larger ones with Ar, on a learned potential. Where either cell lost an atom off its top, both lost as many in about 70%. The counts of broken bonds differed by 28% of their mean. Bonds are judged by distance."], "members": [{"member": "H", "note": "No bond is left broken or new. Its own record lists a doubt."}, {"member": "O", "note": "Its own record lists a doubt.", "r²SCAN": 2.73, "r²SCAN+rVV10": 2.74, "PBEsol": 2.0, "RPBE": 2.26}, {"member": "Ne", "note": "No bond is left broken or new. Its own record lists a doubt."}, {"member": "Cl", "note": "It's left out, since something that couldn't get away along the normal was taken out. Its own record lists a doubt."}, {"member": "Ar", "note": "No bond is left broken or new. Its own record lists a doubt."}, {"member": "Kr", "note": "Its own record lists a doubt.", "r²SCAN": 3.68, "r²SCAN+rVV10": 3.44, "PBEsol": 3.41, "RPBE": 4.13}, {"member": "Xe", "note": "Its own record lists a doubt.", "r²SCAN": -0.04, "r²SCAN+rVV10": -0.06, "PBEsol": 0.01, "RPBE": 0.09}], "agreement": {"margin": 0.3, "all methods": {"on_each_member's_sign": {"agree": 2, "disagree": 0, "too_close_to_tell": 1}, "on_each_pair's_order": {"agree": 3, "disagree": 0}}, "r²SCAN+rVV10 against r²SCAN": {"on_each_member's_sign": {"agree": 2, "disagree": 0, "too_close_to_tell": 1}, "on_each_pair's_order": {"agree": 3, "disagree": 0}, "mean_difference": -0.0833, "mean_absolute_difference_as_percent_of_the_mean_size": 4.2, "mean_absolute_difference_in_changes_between_members_as_percent_of_their_mean_size": 6.7}, "PBEsol against r²SCAN": {"on_each_member's_sign": {"agree": 2, "disagree": 0, "too_close_to_tell": 1}, "on_each_pair's_order": {"agree": 3, "disagree": 0}, "mean_difference": -0.317, "mean_absolute_difference_as_percent_of_the_mean_size": 16.3, "mean_absolute_difference_in_changes_between_members_as_percent_of_their_mean_size": 21.0}, "RPBE against r²SCAN": {"on_each_member's_sign": {"agree": 2, "disagree": 0, "too_close_to_tell": 1}, "on_each_pair's_order": {"agree": 3, "disagree": 0}, "mean_difference": 0.0367, "mean_absolute_difference_as_percent_of_the_mean_size": 16.3, "mean_absolute_difference_in_changes_between_members_as_percent_of_their_mean_size": 24.7}}}]}